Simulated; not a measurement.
{"formula": "MgMn6Si6", "space_group": "P6/mmm", "property": "altermagnetism and spin splitting", "method": {"name": "r²SCAN", "program": "dft", "known_error": "Its classing of a given order agreed with a second analysis for all 137 antiferromagnets in our tests, so it is as sure as the calculated order and structure."}, "notes": ["The remaining notes are on the crystal's structure and ground state.", "r²SCAN can give a metal moments that are too large, or that the real one lacks, and can choose the wrong order."], "structure": {"cell": {"a": 5.014, "c": 7.799}, "sites": [["Mg", "1a", 0, 0, 0], ["Mn", "6i", 0.5, 0, 0.2515], ["Si", "2c", "1/3", "2/3", 0], ["Si", "2d", "1/3", "2/3", 0.5], ["Si", "2e", 0, 0, 0.3427]], "relaxed_in": "r²SCAN", "starting_structure": "a guess, made by putting other elements into another crystal's structure, and relaxing or resizing it with learned potentials"}, "values": {"is_altermagnet": false, "largest_spin_moment_within_a_sphere_μB": 2.26, "best_other_order_less_best_altermagnet_meV_per_magnetic_atom": -154}, "ground_state": {"method": "r²SCAN", "program": "dft", "energy_above_hull_meV_per_atom": 75, "magnetic_order": "antiferromagnetic"}, "notes_on_the_results": {"notes": ["In the calculated order, spins are parallel out to 3.88 Å, and opposed in all of the Mn–Mn pairs at 3.92 Å and in none at 4.34 Å. The real crystal's pattern can be another.", "It isn't an altermagnet, since a translation takes one spin's atoms to the other's, which makes the two spins' bands the same at every k-point. Of the orders that were searched, the best altermagnet lies 154 meV per Mn higher. That compares the best order of each sort on the structure and k-points of the search's rougher runs, and so leaves out what each gains by relaxing."]}}